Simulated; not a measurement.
{"material": "amorphous Si₄₉Sr₄₄Ti₇ oxynitride with 14% N", "family": "silicate, aluminate and oxynitride glasses", "design": {"Al": 0, "Mg": 0, "Sr": 44, "La": 0, "Y": 0, "Sc": 0, "Ta": 0, "Ti": 7, "nitrogen": 14}, "nominal_atomic_percent": {"Si": 19.93, "Sr": 17.9, "Ti": 2.85, "O": 51.01, "N": 8.3}, "method": "One small cell of this glass, which a learned potential quenched from the melt. r²SCAN in the DFT code relaxed the atoms without spin, in a cell whose volume the potential had set, and HSE06 was run on the result. A gap lies between a cell's highest filled and lowest empty levels at Γ, so tail and defect states count. The formation energy is from the elements' crystals and O₂ and N₂ molecules, with no correction. The quench is many orders of magnitude faster than any real melt's, and the glass has no hydrogen or pores, so a deposited film may be denser or lighter. This composition may crystallise, unmix or lose nitrogen when it is really melted.", "check_against_measurements": "None of these values has been checked against measurements.", "atoms_in_the_cell": {"N": 8, "O": 40, "Si": 16, "Sr": 14, "Ti": 3}, "shows_crystalline_order": false, "formation_energy_ev_per_atom": -2.791, "r2scan_gap_ev": 2.494, "hse06_gap_ev": 3.593, "relaxation": {"converged": true, "steps": 6, "energy_change_ev": -0.184, "largest_force_left_ev_per_angstrom": 0.047}, "structure_from_the_learned_potential": {"cubic_cell_side_angstrom": 10.626, "positions_angstrom": {"N": [[6.428, 4.219, 0.079], [1.871, 4.413, 1.935], [3.906, 2.337, 1.45], [5.308, 4.897, 8.118], [2.71, 6.412, 4.05], [4.29, 8.029, 1.994], [6.643, 6.616, 1.576], [6.44, 7.497, 7.306]], "O": [[1.264, 2.531, 6.359], [7.049, 5.254, 5.896], [10.193, 3.639, 4.63], [8.566, 1.367, 3.011], [4.84, 6.474, 10.232], [9.303, 2.678, 6.912], [8.928, 7.991, 1.823], [5.544, 8.566, 4.568], [9.51, 7.426, 4.543], [0.52, 1.298, 2.558], [0.777, 9.755, 10.612], [3.096, 1.685, 4.08], [2.148, 9.05, 5.094], [4.928, 9.757, 7.022], [4.337, 5.252, 1.915], [5.65, 1.061, 9.995], [5.685, 2.219, 3.458], [9.506, 7.729, 8.115], [1.37, 6.872, 6.438], [6.027, 2.539, 6.768], [4.045, 4.127, 5.927], [8.006, 5.32, 8.34], [10.111, 9.691, 3.411], [2.23, 6.723, 0.424], [2.915, 0.507, 9.948], [10.613, 5.085, 8.903], [8.123, 10.058, 7.744], [8.827, 5.506, 0.257], [1.094, 0.147, 8.054], [3.967, 7.35, 6.215], [9.125, 3.109, 9.831], [3.735, 4.098, 10.255], [6.649, 9.266, 2.178], [3.816, 2.546, 8.193], [10.159, 0.956, 5.075], [7.4, 8.516, 10.302], [7.842, 4.235, 2.396], [0.654, 7.556, 2.429], [4.476, 10.548, 2.827], [2.571, 8.715, 8.916]], "Si": [[9.914, 8.077, 3.157], [1.749, 10.042, 9.36], [3.363, 3.97, 1.314], [4.282, 1.602, 3.027], [4.942, 6.678, 1.264], [6.672, 5.742, 7.387], [2.457, 7.459, 5.358], [5.204, 9.074, 2.978], [5.269, 8.39, 6.28], [5.217, 4.879, 9.818], [10.397, 2.458, 5.753], [4.795, 3.474, 7.176], [9.12, 4.694, 9.434], [7.406, 5.111, 1.117], [7.411, 8.122, 1.279], [9.951, 0.702, 3.431]], "Sr": [[0.742, 2.537, 8.674], [2.155, 3.895, 4.517], [7.57, 1.681, 8.332], [10.165, 3.458, 2.001], [2.613, 6.351, 8.519], [7.492, 3.013, 4.785], [6.887, 1.98, 1.407], [1.958, 9.954, 2.242], [9.762, 5.765, 6.322], [4.853, 9.258, 9.519], [3.057, 0.615, 6.261], [10.584, 7.479, 10.47], [5.142, 5.798, 4.366], [10.521, 9.27, 6.353]], "Ti": [[2.148, 6.341, 2.205], [4.099, 1.918, 10.057], [7.902, 8.448, 8.369]]}}, "structure_relaxed_by_dft": {"cubic_cell_side_angstrom": 10.626, "positions_angstrom": {"N": [[6.405, 4.231, 0.084], [1.886, 4.411, 1.963], [3.929, 2.345, 1.424], [5.313, 4.903, 8.114], [2.659, 6.417, 4.06], [4.28, 8.02, 2.023], [6.645, 6.618, 1.577], [6.462, 7.512, 7.301]], "O": [[1.255, 2.529, 6.387], [7.017, 5.243, 5.891], [10.182, 3.622, 4.654], [8.586, 1.395, 3.002], [4.838, 6.502, 10.223], [9.299, 2.604, 6.922], [8.926, 7.99, 1.848], [5.527, 8.588, 4.562], [9.527, 7.45, 4.566], [0.531, 1.287, 2.533], [0.85, 9.74, 10.624], [3.063, 1.673, 4.052], [2.142, 9.05, 5.094], [4.946, 9.774, 6.99], [4.297, 5.284, 1.894], [5.654, 1.079, 9.989], [5.654, 2.266, 3.45], [9.519, 7.755, 8.104], [1.378, 6.886, 6.467], [6.054, 2.545, 6.771], [4.058, 4.102, 5.905], [8.0, 5.329, 8.328], [10.13, 9.69, 3.39], [2.183, 6.726, 0.405], [2.969, 0.489, 9.893], [10.579, 5.053, 8.875], [8.09, 10.028, 7.793], [8.826, 5.512, 0.246], [1.089, 0.119, 8.074], [3.977, 7.361, 6.228], [9.068, 3.108, 9.824], [3.721, 4.12, 10.245], [6.664, 9.282, 2.188], [3.85, 2.554, 8.201], [10.193, 0.944, 5.057], [7.434, 8.521, 10.328], [7.85, 4.216, 2.367], [0.638, 7.527, 2.432], [4.489, 10.553, 2.828], [2.633, 8.725, 8.875]], "Si": [[9.922, 8.076, 3.174], [1.777, 10.007, 9.347], [3.352, 3.966, 1.297], [4.266, 1.605, 3.019], [4.944, 6.699, 1.257], [6.672, 5.753, 7.376], [2.454, 7.463, 5.369], [5.215, 9.082, 2.977], [5.276, 8.394, 6.273], [5.205, 4.901, 9.813], [10.398, 2.438, 5.76], [4.809, 3.475, 7.168], [9.098, 4.691, 9.432], [7.407, 5.112, 1.108], [7.415, 8.128, 1.299], [9.963, 0.701, 3.413]], "Sr": [[0.642, 2.505, 8.686], [2.141, 3.901, 4.55], [7.557, 1.687, 8.338], [10.17, 3.454, 2.06], [2.612, 6.353, 8.54], [7.473, 2.992, 4.799], [6.888, 2.016, 1.409], [1.948, 9.919, 2.295], [9.777, 5.773, 6.323], [4.897, 9.292, 9.434], [3.038, 0.581, 6.255], [10.591, 7.48, 10.536], [5.099, 5.798, 4.365], [10.518, 9.264, 6.344]], "Ti": [[2.174, 6.332, 2.2], [4.107, 1.907, 10.033], [7.923, 8.429, 8.395]]}}, "run_times": ["a learned potential's quench at 7 K/ps in LAMMPS, 4 melts to a run, 4 runs (396 to 403 atoms): 2,949 to 2,991 s each on 4 vCPUs (AMD EPYC).", "a learned potential's quench of 6 small cells in LAMMPS (79 atoms): 155 s on 4 vCPUs (AMD EPYC).", "r²SCAN relaxation, 6 runs (76 to 81 atoms): 39 to 155 s each on 16 vCPUs (Intel Xeon).", "r²SCAN single point, 6 runs (76 to 81 atoms): 8 to 18 s each on 16 vCPUs (Intel Xeon).", "HSE06 single point, 6 runs (76 to 81 atoms): 21 to 33 s each on 16 vCPUs (Intel Xeon)."]}